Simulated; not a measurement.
{"material": "amorphous Sb₉Ge₈Ga₅Se₇₈", "family": "chalcogenide glasses", "design": {"Ge": 8, "As": 0, "Sb": 9, "Si": 0, "Ga": 5, "chalcogens": {"Se": 100}}, "nominal_atomic_percent": {"Sb": 9, "Ge": 8, "Ga": 5, "Se": 78.0}, "method": "One small cell of this glass, which a learned potential quenched from the melt. r²SCAN-D3 in the DFT code relaxed the atoms without spin, in a cell whose volume the potential had set, and HSE06 was run on the result. A gap lies between a cell's highest filled and lowest empty levels at Γ. The gap without tail states leaves about four orbitals per hundred atoms out of each band. The formation energy is from the elements' crystals, with no correction. The quench is many orders of magnitude faster than any real melt's, and the glass has no hydrogen or pores, so a deposited film may be denser or lighter. This composition may crystallise or unmix when it is really melted. In tests r²SCAN-D3 lowered the potential's resting cells by 20 to 75 meV/atom, so the potential's structures are approximate.", "check_against_measurements": "None of these values has been checked against measurements.", "atoms_in_the_cell": {"Ga": 4, "Ge": 6, "Sb": 8, "Se": 63}, "shows_crystalline_order": false, "formation_energy_ev_per_atom": -0.13, "relaxation": {"converged": true, "steps": 41, "energy_change_ev": -3.674, "largest_force_left_ev_per_angstrom": 0.039}, "structure_from_the_learned_potential": {"cubic_cell_side_angstrom": 13.545, "positions_angstrom": {"Ga": [[5.864, 5.99, 10.552], [8.19, 5.633, 0.684], [11.712, 4.411, 6.118], [8.325, 11.626, 2.272]], "Ge": [[8.058, 0.058, 12.808], [12.935, 8.158, 5.388], [12.974, 6.463, 12.306], [9.388, 6.573, 11.609], [11.574, 11.027, 3.423], [6.369, 1.053, 2.362]], "Sb": [[5.921, 4.049, 3.997], [5.803, 10.904, 12.903], [1.511, 4.815, 4.78], [0.056, 8.159, 1.683], [8.331, 2.384, 9.807], [3.009, 1.415, 3.911], [0.352, 1.342, 6.622], [6.064, 11.79, 5.944]], "Se": [[1.074, 8.092, 12.801], [7.195, 5.34, 5.901], [12.953, 0.209, 0.86], [6.416, 9.493, 7.176], [0.22, 3.861, 7.313], [11.743, 9.977, 1.299], [6.418, 8.729, 1.919], [10.71, 2.523, 5.008], [4.026, 2.085, 10.214], [11.158, 11.383, 9.266], [5.842, 9.62, 10.601], [4.433, 9.11, 3.143], [0.799, 1.571, 13.112], [8.702, 7.864, 13.45], [8.143, 1.754, 0.951], [1.735, 6.883, 7.857], [1.264, 8.963, 4.34], [0.5, 4.619, 11.22], [11.316, 0.964, 6.648], [7.992, 6.754, 9.743], [10.962, 9.454, 5.113], [8.932, 11.455, 13.469], [13.209, 8.01, 7.749], [8.844, 6.176, 4.444], [6.144, 13.323, 8.065], [3.041, 0.428, 8.816], [8.974, 10.658, 9.799], [9.985, 12.779, 3.521], [13.535, 12.242, 4.152], [4.425, 7.833, 11.176], [8.276, 0.759, 7.73], [4.317, 2.174, 1.772], [2.843, 10.569, 7.747], [5.577, 4.166, 12.129], [3.205, 4.089, 9.245], [3.461, 11.689, 5.767], [3.185, 10.813, 13.364], [12.706, 2.876, 12.053], [12.349, 11.431, 11.281], [12.442, 5.98, 4.358], [11.444, 7.387, 10.738], [3.846, 3.305, 5.58], [5.171, 5.041, 8.398], [8.937, 4.534, 2.739], [3.483, 8.359, 7.193], [0.735, 0.731, 9.13], [5.883, 13.34, 11.901], [5.802, 5.447, 0.561], [9.434, 4.419, 12.543], [4.293, 6.863, 3.943], [9.692, 0.753, 11.25], [6.965, 1.7, 4.547], [10.137, 5.171, 7.747], [0.892, 10.705, 10.446], [8.171, 9.438, 3.318], [8.699, 9.871, 7.583], [0.778, 2.714, 3.458], [2.482, 12.085, 11.539], [12.157, 6.043, 0.92], [2.713, 5.811, 2.578], [1.063, 12.621, 2.103], [10.662, 3.527, 9.317], [5.956, 12.284, 2.397]]}}, "structure_relaxed_by_dft": {"cubic_cell_side_angstrom": 13.545, "positions_angstrom": {"Ga": [[5.893, 6.278, 10.59], [8.059, 5.977, 0.908], [11.679, 4.212, 6.113], [8.16, 11.564, 2.089]], "Ge": [[8.054, 0.399, 12.794], [12.862, 8.014, 5.066], [12.655, 5.762, 12.405], [9.36, 6.705, 11.552], [11.505, 11.134, 3.348], [6.369, 1.111, 2.483]], "Sb": [[5.736, 4.092, 4.082], [5.762, 11.288, 12.732], [1.761, 4.881, 5.057], [12.414, 7.989, 1.772], [8.236, 2.218, 9.474], [3.054, 1.379, 4.082], [0.459, 1.316, 6.819], [6.513, 11.765, 5.854]], "Se": [[0.635, 7.114, 0.058], [6.617, 5.543, 6.088], [0.147, 13.271, 0.488], [6.939, 9.322, 6.808], [0.15, 3.804, 7.419], [11.851, 10.485, 1.105], [6.075, 8.76, 1.122], [11.003, 2.27, 4.876], [3.602, 2.6, 10.509], [10.987, 11.713, 9.631], [5.751, 9.801, 10.583], [3.99, 9.191, 2.206], [1.751, 1.155, 13.128], [8.916, 8.025, 13.458], [8.144, 1.855, 1.119], [1.773, 7.253, 7.709], [0.811, 8.695, 3.404], [0.256, 3.94, 11.42], [11.487, 0.701, 6.54], [8.019, 6.838, 9.667], [10.836, 9.206, 4.659], [8.802, 11.747, 13.298], [13.419, 8.534, 7.314], [8.2, 6.689, 4.722], [6.336, 12.827, 8.219], [3.039, 0.882, 8.996], [9.174, 10.213, 9.743], [9.66, 12.569, 3.628], [13.325, 12.542, 4.123], [4.688, 8.056, 11.752], [8.538, 0.159, 7.887], [4.335, 2.265, 1.977], [3.04, 10.938, 7.433], [6.132, 4.31, 12.006], [2.848, 4.712, 9.837], [3.978, 11.349, 5.306], [3.116, 11.434, 13.052], [1.278, 3.411, 13.512], [12.312, 10.886, 11.376], [12.53, 5.732, 4.359], [11.55, 6.915, 10.679], [3.932, 3.201, 5.84], [4.667, 5.632, 8.606], [8.832, 5.128, 3.072], [3.702, 8.801, 7.955], [0.725, 0.382, 9.215], [5.902, 0.192, 11.822], [5.768, 5.315, 0.554], [9.216, 4.523, 12.715], [4.296, 7.672, 3.951], [9.714, 1.2, 11.348], [6.959, 1.704, 4.66], [10.004, 5.173, 7.472], [0.718, 9.786, 10.652], [7.74, 9.293, 2.72], [9.177, 9.6, 7.431], [1.021, 2.904, 3.507], [2.298, 11.515, 10.865], [11.217, 4.822, 0.495], [3.335, 5.755, 2.987], [1.281, 12.326, 2.356], [10.41, 3.6, 9.172], [5.86, 12.376, 2.293]]}}, "run_times": ["a learned potential's quench at 0.5 K/ps in LAMMPS, 4 melts to a run, 4 runs (400 atoms): 7,721 to 8,013 s each on 4 vCPUs (AMD EPYC).", "a learned potential's quench of 6 small cells in LAMMPS (81 atoms): 299 s on 4 vCPUs (AMD EPYC).", "r²SCAN-D3 relaxation, 6 runs (79 to 81 atoms): 181 to 909 s each on 16 vCPUs (AMD EPYC, Intel Xeon).", "r²SCAN-D3 single point, 6 runs (79 to 81 atoms): 10 to 20 s each on 16 vCPUs (AMD EPYC).", "HSE06 single point, 6 runs (79 to 81 atoms): 27 to 85 s each on 16 vCPUs (AMD EPYC, Intel Xeon)."]}